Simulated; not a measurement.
{"material": "amorphous Sr₅₁Si₃₉Sc₁₀ oxynitride with 32% N", "family": "silicate, aluminate and oxynitride glasses", "design": {"Al": 0, "Mg": 0, "Sr": 51, "La": 0, "Y": 0, "Sc": 10, "Ta": 0, "Ti": 0, "nitrogen": 32}, "nominal_atomic_percent": {"Sr": 22.75, "Si": 17.4, "Sc": 4.46, "O": 37.66, "N": 17.72}, "method": "One small cell of this glass, which a learned potential quenched from the melt. r²SCAN in the DFT code relaxed the atoms without spin, in a cell whose volume the potential had set, and HSE06 was run on the result. A gap lies between a cell's highest filled and lowest empty levels at Γ, so tail and defect states count. The formation energy is from the elements' crystals and O₂ and N₂ molecules, with no correction. The quench is many orders of magnitude faster than any real melt's, and the glass has no hydrogen or pores, so a deposited film may be denser or lighter. This composition may crystallise, unmix or lose nitrogen when it is really melted.", "check_against_measurements": "None of these values has been checked against measurements.", "atoms_in_the_cell": {"N": 15, "O": 31, "Sc": 3, "Si": 15, "Sr": 19}, "shows_crystalline_order": false, "formation_energy_ev_per_atom": -2.523, "r2scan_gap_ev": 2.075, "hse06_gap_ev": 2.961, "relaxation": {"converged": true, "steps": 7, "energy_change_ev": -0.179, "largest_force_left_ev_per_angstrom": 0.052}, "structure_from_the_learned_potential": {"cubic_cell_side_angstrom": 10.829, "positions_angstrom": {"N": [[9.077, 9.708, 3.216], [5.089, 3.969, 3.855], [8.548, 5.608, 7.25], [2.805, 9.302, 5.703], [10.656, 4.113, 8.724], [10.689, 9.596, 5.607], [6.879, 2.848, 5.751], [10.515, 4.576, 0.766], [3.975, 7.665, 7.748], [1.515, 9.371, 7.926], [9.652, 6.636, 9.672], [7.86, 0.723, 1.179], [0.4, 6.53, 7.29], [4.001, 10.619, 7.996], [8.993, 0.99, 5.215]], "O": [[7.991, 9.231, 5.787], [1.886, 1.593, 2.748], [5.298, 5.091, 6.367], [7.329, 5.362, 4.828], [6.672, 1.282, 9.054], [9.6, 0.308, 8.729], [5.22, 3.422, 1.243], [1.141, 7.493, 3.574], [3.243, 0.572, 0.738], [8.413, 3.401, 10.16], [1.0, 10.204, 1.602], [3.256, 5.064, 2.112], [4.821, 0.192, 4.641], [3.173, 9.922, 2.979], [4.369, 7.933, 10.439], [4.81, 8.27, 4.211], [6.785, 9.095, 1.627], [2.265, 1.917, 8.91], [9.022, 6.64, 1.604], [9.43, 3.692, 5.389], [5.996, 6.303, 9.063], [1.979, 4.595, 5.185], [1.739, 0.871, 6.509], [9.65, 6.287, 4.705], [3.412, 5.563, 9.45], [9.302, 9.244, 0.644], [5.817, 5.953, 2.004], [10.514, 2.064, 10.751], [8.187, 2.752, 3.285], [3.943, 2.364, 6.966], [0.685, 7.153, 0.847]], "Sc": [[8.378, 1.27, 10.076], [10.698, 8.568, 2.162], [0.318, 7.429, 5.428]], "Si": [[6.061, 4.24, 5.191], [1.33, 10.05, 6.331], [10.168, 6.226, 0.439], [2.354, 0.197, 2.049], [10.097, 3.596, 10.26], [3.08, 1.199, 7.682], [9.132, 10.137, 4.932], [4.449, 6.834, 9.198], [8.307, 2.495, 4.89], [4.849, 4.632, 2.315], [8.199, 9.968, 1.661], [8.82, 5.233, 5.635], [10.01, 5.675, 8.224], [3.955, 9.66, 4.445], [3.232, 9.175, 7.488]], "Sr": [[6.248, 0.573, 6.698], [6.549, 3.873, 8.362], [7.804, 4.332, 1.564], [9.625, 8.896, 7.994], [7.316, 7.619, 3.529], [3.107, 2.526, 4.687], [6.053, 1.545, 2.786], [0.775, 5.128, 3.11], [3.595, 7.518, 1.873], [6.501, 7.166, 6.853], [2.869, 3.21, 0.344], [7.314, 7.396, 10.821], [10.123, 1.378, 2.409], [5.146, 10.556, 10.311], [0.934, 0.142, 9.999], [2.18, 4.37, 7.622], [10.363, 2.012, 7.177], [3.504, 6.433, 5.328], [1.564, 7.276, 9.388]]}}, "structure_relaxed_by_dft": {"cubic_cell_side_angstrom": 10.829, "positions_angstrom": {"N": [[9.051, 9.685, 3.235], [5.113, 3.993, 3.808], [8.534, 5.554, 7.249], [2.82, 9.322, 5.715], [10.654, 4.086, 8.719], [10.686, 9.639, 5.651], [6.847, 2.852, 5.726], [10.493, 4.593, 0.763], [4.012, 7.686, 7.735], [1.536, 9.392, 7.939], [9.65, 6.623, 9.663], [7.814, 0.695, 1.169], [0.358, 6.516, 7.281], [4.026, 10.634, 8.004], [8.901, 0.957, 5.243]], "O": [[8.036, 9.153, 5.826], [1.891, 1.575, 2.828], [5.288, 5.084, 6.34], [7.34, 5.367, 4.818], [6.666, 1.272, 9.04], [9.584, 0.302, 8.763], [5.17, 3.439, 1.2], [1.127, 7.506, 3.606], [3.239, 0.604, 0.775], [8.416, 3.382, 10.151], [1.008, 10.225, 1.626], [3.263, 5.117, 2.091], [4.854, 0.177, 4.637], [3.192, 9.922, 2.981], [4.449, 7.964, 10.423], [4.809, 8.261, 4.204], [6.786, 9.056, 1.627], [2.284, 1.913, 8.941], [8.992, 6.631, 1.603], [9.416, 3.657, 5.385], [5.991, 6.293, 9.043], [2.008, 4.57, 5.173], [1.77, 0.893, 6.534], [9.679, 6.241, 4.701], [3.386, 5.617, 9.445], [9.314, 9.252, 0.67], [5.828, 5.959, 1.946], [10.531, 2.064, 10.776], [8.199, 2.734, 3.278], [3.959, 2.386, 7.006], [0.639, 7.185, 0.844]], "Sc": [[8.355, 1.265, 10.083], [10.716, 8.578, 2.173], [0.266, 7.437, 5.446]], "Si": [[6.065, 4.255, 5.156], [1.346, 10.067, 6.346], [10.141, 6.246, 0.441], [2.359, 0.213, 2.085], [10.105, 3.584, 10.266], [3.102, 1.217, 7.708], [9.121, 10.116, 4.952], [4.456, 6.855, 9.188], [8.284, 2.479, 4.889], [4.843, 4.654, 2.275], [8.18, 9.952, 1.656], [8.826, 5.206, 5.632], [9.99, 5.647, 8.219], [3.974, 9.661, 4.443], [3.257, 9.187, 7.491]], "Sr": [[6.224, 0.618, 6.689], [6.565, 3.849, 8.35], [7.838, 4.315, 1.573], [9.639, 8.9, 7.988], [7.343, 7.596, 3.508], [3.157, 2.541, 4.715], [6.036, 1.548, 2.786], [0.844, 5.165, 3.099], [3.701, 7.57, 1.852], [6.523, 7.125, 6.83], [2.84, 3.265, 0.271], [7.253, 7.35, 0.016], [10.106, 1.354, 2.409], [5.154, 10.608, 10.312], [0.914, 0.147, 10.023], [2.141, 4.351, 7.597], [10.345, 1.952, 7.187], [3.479, 6.438, 5.316], [1.511, 7.282, 9.333]]}}, "run_times": ["a learned potential's quench at 7 K/ps in LAMMPS, 4 melts to a run, 4 runs (397 to 403 atoms): 4,090 to 4,182 s each on 4 vCPUs (AMD EPYC).", "a learned potential's quench of 6 small cells in LAMMPS (81 atoms): 199 s on 4 vCPUs (AMD EPYC).", "r²SCAN relaxation, 6 runs (78 to 83 atoms): 33 to 130 s each on 16 vCPUs (AMD EPYC, Intel Xeon).", "r²SCAN single point, 6 runs (78 to 83 atoms): 6 to 14 s each on 16 vCPUs (AMD EPYC, Intel Xeon).", "HSE06 single point, 6 runs (78 to 83 atoms): 15 to 28 s each on 16 vCPUs (AMD EPYC, Intel Xeon)."]}